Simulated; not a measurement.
{"material": "P-3m1 La₂O₃(0001) on P6₃/mmc BN(0001)", "family": "junctions of semiconductors and insulators", "design": {"substrate": "BN", "film": "La2O3", "fit": 1}, "method": "One abrupt interface between two stoichiometric slabs in vacuum, at 0 K, with the film strained to the substrate. Indices are on the axes of each space group's standard setting. Each crystal was relaxed beforehand in r²SCAN+rVV10 in VASP. The learned potential PET-MAD ranked its faces and endings, and with D3 chose the arrangement, and but for magnetic metals and some other magnets set the film's thinning and inner displacements and each slab's far face, which DFT holds as they are. r²SCAN+rVV10 in our DFT code (PAW, 480 eV, dipole correction) relaxed up to 6 Å on each side of the interface, and the same atoms of each slab alone, for up to three pairs of endings. The values are those of the pair with the highest work of separation less the cost of its two cuts, which is the potential's less what the bare slabs gain in DFT. Band edges are those of the unstrained bulk crystals in HSE06, plus any spin–orbit shift from r²SCAN in VASP, lined up by the atoms' potentials in each slab's middle, and followed to the interface along any field there.", "check_against_measurements": {"summary": "The valence offsets were compared with published measurements on 103 pairs, whatever face was measured, and the conduction offsets on 40, many of them derived from measured gaps. They were 0.91 and 0.93 eV off (root mean square). Half of the valence offsets were within 0.38 eV, but 19 missed by over 1 eV, and the worst by 3.9 eV. Sorted afterwards, those with a face that is said to be made neutral by a partly filled plane, or with a warning of a field, did no better than predicting no change, and those with a gap of over 6 eV were about 1.2 eV off. The work and the dipole are unchecked. About a fifth of the library was added after this comparison: most of its magnets, ordered alloys and semimetals, every crystal of over 24 atoms, and those with Pr, Nd or a noble gas.", "properties": {"valence offset": {"bar": "missed, with a mean error in a change of 0.92 eV, against a bar of 0.35 and 1.76 for predicting no change", "least_change_taken_as_resolved": "0.95 eV"}, "conduction offset": {"bar": "missed, with a mean error in a change of 0.70 eV, against a bar of 0.35 and 1.42 for predicting no change", "least_change_taken_as_resolved": "0.95 eV"}}}, "warnings": ["Nothing tests how far the two crystals would react in time, or whether this interface could be grown. Other faces, endings or oxygen contents can give very different values."], "substrate": {"formula": "BN", "space_group": "P6_3/mmc", "lattice_lengths_A": [2.502, 2.502, 6.471], "face": "(0001)", "cells_in_the_ending": 1, "outer_planes_before_relaxing": "BN, BN at 3.2 Å", "on_the_relaxed_bare_face": "each element's outermost atom lies at a depth of 0.0 Å for B and 0.0 Å for N", "hse06_gap_eV": 5.52, "r2scan_rvv10_gap_without_spin_orbit_coupling_eV": 4.72, "spin_orbit_coupling_included": false, "bare_ionisation_energy_eV": 6.58, "bare_electron_affinity_eV": 1.07}, "film": {"formula": "La2O3", "space_group": "P-3m1", "lattice_lengths_A": [3.924, 3.924, 6.077], "face": "(0001)", "cells_in_the_ending": 1, "outer_planes_before_relaxing": "O, La at 0.7 Å, O at 2.1 Å", "on_the_relaxed_bare_face": "each element's outermost atom lies at a depth of 0.0 Å for O and 0.7 Å for La", "note": "The lattice lengths are the unstrained crystal's, and the bare levels the strained film's.", "hse06_gap_eV": 5.27, "r2scan_rvv10_gap_without_spin_orbit_coupling_eV": 4.18, "spin_orbit_coupling_included": true, "bare_ionisation_energy_eV": 6.66, "bare_electron_affinity_eV": 1.38}, "fit": "3 cells of La₂O₃(0001) on 7 of BN(0001), with [01-10] along [5-4-10], in 38.0 Å² and 129 atoms; the film is strained by −2.6% and −2.6% in the plane and +3.3% along its normal", "values": {"valence_offset_eV": 0.31, "conduction_offset_eV": 0.07, "work_of_separation_J_per_m2": 0.38, "shortest_distance_across_A": 3.03, "interface_dipole_eV": 0.39, "alignment": "between types I and II, as the two conduction edges are nearly level"}, "standard_errors": {}, "definitions": {"valence_offset_eV": "The film's valence edge less the substrate's.", "conduction_offset_eV": "The film's conduction edge less the substrate's.", "work_of_separation_J_per_m2": "The energy to part the interface into two relaxed slabs, with the film still strained.", "shortest_distance_across_A": "The shortest distance between an atom of the substrate and one of the film.", "interface_dipole_eV": "How far joining raises the film's levels against the substrate's, from where a common vacuum level puts them."}, "search": ["the learned potential PET-MAD, with D3's dispersion, relaxed 32 placings, and has a work of separation of 0.35 J/m² for this one", "BN ends, before relaxing and in one cell of its face, in BN, BN at 3.2 Å", "La₂O₃ ends, before relaxing and in one cell of its face, in O, La at 0.7 Å, O at 2.1 Å"], "other_endings": [], "bonding": "shortest distance across 3.03 Å (O–B, the film's atom first); contacts within 1.17 times their covalent radii and 0.7 Å of both atoms' shortest: none", "structure": {"cell_A": [[-1.251, 6.501, 0.0], [-5.005, -4.334, 0.0], [0.0, 0.0, 50.4]], "symbols": "B N B N B N B N B N B N B N B N B N B N B N B N B N B N B N B N B N B N B N B N B N B N B N B N B N B N B N B N B N B N B N B N B N B N B N B N B N B N B N B N B N B N O La O La O O La O La O O La O La O O La O La O O La O La O O La O La O O La O La O O La O La O O La O La O", "substrate_atoms": 84, "positions_from_the_learned_potential_A": [[-3.74, -0.72, 6.92], [-2.49, -1.44, 6.92], [-2.51, -1.45, 10.25], [-3.76, -0.73, 10.25], [-3.75, -0.72, 13.62], [-2.5, -1.44, 13.62], [-2.5, -1.44, 16.85], [-3.75, -0.72, 16.85], [-3.74, -0.72, 20.21], [-2.49, -1.44, 20.21], [-2.49, -1.45, 23.56], [-3.75, -0.73, 23.59], [-4.99, 1.44, 6.92], [-3.74, 0.72, 6.92], [-3.76, 0.71, 10.25], [-5.01, 1.44, 10.25], [-5.0, 1.44, 13.62], [-3.75, 0.72, 13.62], [-3.75, 0.72, 16.85], [-5.0, 1.44, 16.85], [-4.99, 1.45, 20.21], [-3.74, 0.73, 20.21], [-3.75, 0.72, 23.57], [-5.0, 1.45, 23.48], [-2.49, 1.44, 6.92], [-1.23, 0.72, 6.92], [-1.26, 0.71, 10.25], [-2.51, 1.44, 10.25], [-2.5, 1.44, 13.62], [-1.25, 0.72, 13.62], [-1.25, 0.72, 16.85], [-2.5, 1.44, 16.85], [-2.49, 1.45, 20.21], [-1.24, 0.73, 20.21], [-1.24, 0.73, 23.56], [-2.5, 1.45, 23.59], [-3.74, 3.61, 6.92], [-2.49, 2.89, 6.92], [-2.51, 2.88, 10.25], [-3.76, 3.6, 10.25], [-3.75, 3.61, 13.62], [-2.5, 2.89, 13.62], [-2.5, 2.89, 16.85], [-3.75, 3.61, 16.85], [-3.74, 3.62, 20.21], [-2.49, 2.89, 20.21], [-2.5, 2.89, 23.53], [-3.75, 3.61, 23.48], [-4.99, -2.89, 6.92], [-4.99, 2.89, 6.92], [-5.01, 2.88, 10.25], [-5.01, -2.9, 10.25], [-5.0, -2.89, 13.62], [-5.0, 2.89, 13.62], [-5.0, 2.89, 16.85], [-5.0, -2.89, 16.85], [-5.0, -2.88, 20.21], [-4.99, 2.89, 20.2], [-5.0, 2.89, 23.47], [-5.0, -2.89, 23.48], [-1.23, 3.61, 6.92], [-4.99, -1.44, 6.92], [-5.01, -1.45, 10.25], [-1.26, 3.6, 10.25], [-1.25, 3.61, 13.62], [-5.0, -1.44, 13.62], [-5.0, -1.44, 16.85], [-1.25, 3.61, 16.85], [-1.24, 3.62, 20.21], [-5.0, -1.44, 20.21], [-5.0, -1.45, 23.53], [-1.24, 3.61, 23.54], [-1.23, -0.72, 6.92], [-1.23, 5.06, 6.92], [-1.26, 5.05, 10.25], [-1.26, -0.73, 10.25], [-1.25, -0.72, 13.62], [-1.25, 5.06, 13.62], [-1.25, 5.06, 16.85], [-1.25, -0.72, 16.85], [-1.24, -0.72, 20.21], [-1.24, 5.06, 20.21], [-1.24, 5.06, 23.53], [-1.24, -0.72, 23.58], [-2.88, 2.17, 43.48], [-4.55, 0.73, 42.78], [-4.96, 2.9, 41.21], [-2.88, 2.17, 39.67], [-4.55, 0.73, 38.95], [-2.88, 2.17, 37.18], [-4.55, 0.73, 36.48], [-4.97, 2.9, 34.93], [-2.88, 2.17, 33.39], [-4.55, 0.73, 32.68], [-2.88, 2.17, 30.92], [-4.55, 0.73, 30.2], [-4.97, 2.9, 28.67], [-2.88, 2.18, 27.08], [-4.55, 0.74, 26.41], [-4.13, -1.44, 43.48], [-0.8, 1.45, 42.78], [-1.21, 3.63, 41.21], [-4.14, -1.44, 39.67], [-0.8, 1.45, 38.95], [-4.13, -1.44, 37.18], [-0.8, 1.45, 36.48], [-1.21, 3.62, 34.93], [-4.13, -1.44, 33.39], [-0.8, 1.45, 32.68], [-4.13, -1.44, 30.92], [-0.8, 1.45, 30.2], [-1.21, 3.62, 28.66], [-4.14, -1.43, 27.08], [-0.79, 1.45, 26.41], [-1.63, 5.78, 43.48], [-3.3, 4.34, 42.78], [-2.46, 0.01, 41.21], [-1.63, 5.78, 39.67], [-3.3, 4.34, 38.95], [-1.63, 5.78, 37.18], [-3.3, 4.34, 36.48], [-2.46, 0.01, 34.93], [-1.63, 5.78, 33.39], [-3.3, 4.34, 32.68], [-1.63, 5.78, 30.92], [-3.3, 4.34, 30.2], [-2.46, 0.01, 28.67], [-1.63, 5.78, 27.08], [-3.31, 4.34, 26.41]], "relaxed_positions_A": [[-3.74, -0.72, 6.92], [-2.49, -1.44, 6.92], [-2.51, -1.45, 10.25], [-3.76, -0.73, 10.25], [-3.75, -0.72, 13.62], [-2.5, -1.44, 13.62], [-2.5, -1.44, 16.85], [-3.75, -0.72, 16.85], [-3.75, -0.72, 20.17], [-2.49, -1.44, 20.18], [-2.49, -1.45, 23.52], [-3.75, -0.73, 23.54], [-4.99, 1.44, 6.92], [-3.74, 0.72, 6.92], [-3.76, 0.71, 10.25], [-5.01, 1.44, 10.25], [-5.0, 1.44, 13.62], [-3.75, 0.72, 13.62], [-3.75, 0.72, 16.85], [-5.0, 1.44, 16.85], [-5.0, 1.45, 20.18], [-3.75, 0.73, 20.18], [-3.75, 0.72, 23.52], [-5.0, 1.44, 23.43], [-2.49, 1.44, 6.92], [-1.23, 0.72, 6.92], [-1.26, 0.71, 10.25], [-2.51, 1.44, 10.25], [-2.5, 1.44, 13.62], [-1.25, 0.72, 13.62], [-1.25, 0.72, 16.85], [-2.5, 1.44, 16.85], [-2.49, 1.45, 20.17], [-1.24, 0.73, 20.18], [-1.24, 0.73, 23.52], [-2.5, 1.45, 23.54], [-3.74, 3.61, 6.92], [-2.49, 2.89, 6.92], [-2.51, 2.88, 10.25], [-3.76, 3.6, 10.25], [-3.75, 3.61, 13.62], [-2.5, 2.89, 13.62], [-2.5, 2.89, 16.85], [-3.75, 3.61, 16.85], [-3.75, 3.62, 20.18], [-2.49, 2.89, 20.18], [-2.5, 2.89, 23.48], [-3.75, 3.61, 23.43], [-4.99, -2.89, 6.92], [-4.99, 2.89, 6.92], [-5.01, 2.88, 10.25], [-5.01, -2.9, 10.25], [-5.0, -2.89, 13.62], [-5.0, 2.89, 13.62], [-5.0, 2.89, 16.85], [-5.0, -2.89, 16.85], [-5.0, -2.89, 20.18], [-5.0, 2.89, 20.17], [-5.0, 2.89, 23.42], [-5.0, -2.89, 23.43], [-1.23, 3.61, 6.92], [-4.99, -1.44, 6.92], [-5.01, -1.45, 10.25], [-1.26, 3.6, 10.25], [-1.25, 3.61, 13.62], [-5.0, -1.44, 13.62], [-5.0, -1.44, 16.85], [-1.25, 3.61, 16.85], [-1.24, 3.62, 20.18], [-5.0, -1.44, 20.18], [-5.0, -1.45, 23.47], [-1.24, 3.61, 23.48], [-1.23, -0.72, 6.92], [-1.23, 5.06, 6.92], [-1.26, 5.05, 10.25], [-1.26, -0.73, 10.25], [-1.25, -0.72, 13.62], [-1.25, 5.06, 13.62], [-1.25, 5.06, 16.85], [-1.25, -0.72, 16.85], [-1.24, -0.72, 20.17], [-1.24, 5.06, 20.18], [-1.24, 5.06, 23.47], [-1.24, -0.72, 23.53], [-2.88, 2.17, 43.48], [-4.55, 0.73, 42.79], [-4.96, 2.91, 41.22], [-2.88, 2.17, 39.67], [-4.55, 0.73, 38.96], [-2.88, 2.17, 37.19], [-4.55, 0.73, 36.49], [-4.96, 2.9, 34.94], [-2.88, 2.17, 33.39], [-4.55, 0.73, 32.69], [-2.88, 2.17, 30.9], [-4.55, 0.73, 30.2], [-4.97, 2.9, 28.66], [-2.88, 2.17, 27.1], [-4.55, 0.73, 26.44], [-4.13, -1.44, 43.48], [-0.8, 1.45, 42.79], [-1.21, 3.63, 41.22], [-4.13, -1.44, 39.67], [-0.79, 1.45, 38.96], [-4.13, -1.44, 37.19], [-0.79, 1.45, 36.49], [-1.21, 3.62, 34.94], [-4.13, -1.44, 33.39], [-0.8, 1.45, 32.69], [-4.13, -1.44, 30.9], [-0.79, 1.45, 30.2], [-1.21, 3.62, 28.66], [-4.13, -1.43, 27.1], [-0.79, 1.45, 26.44], [-1.63, 5.79, 43.48], [-3.3, 4.34, 42.79], [-2.46, 0.02, 41.22], [-1.63, 5.79, 39.67], [-3.3, 4.34, 38.96], [-1.63, 5.79, 37.19], [-3.3, 4.34, 36.49], [-2.46, 0.01, 34.94], [-1.63, 5.79, 33.39], [-3.3, 4.34, 32.69], [-1.63, 5.79, 30.9], [-3.3, 4.34, 30.2], [-2.46, 0.01, 28.66], [-1.63, 5.78, 27.1], [-3.3, 4.34, 26.44]], "largest_force_eV_per_A": 0.051}, "notes_on_the_results": {"warnings": ["In the slab of La₂O₃, the elements' potentials have shifted from the bulk's by amounts that differ by 0.27 eV, and their mean places its edges."]}, "run_times": ["structure search with the learned potential PET-MAD and D3 (129 atoms): 364 s on 16 vCPUs (AMD EPYC).", "r²SCAN+rVV10 potentials and edges of a bulk crystal in our DFT code, 2 runs (4 to 5 atoms): 3 to 6 s each on 16 vCPUs (AMD EPYC).", "HSE06 band edges of a bulk crystal in our DFT code, 2 runs (4 to 5 atoms): 4 to 7 s each on 16 vCPUs (AMD EPYC).", "r²SCAN+rVV10 relaxation of a slab in our DFT code, 3 runs (45 to 129 atoms): 29 to 796 s each on 16 vCPUs (AMD EPYC, Intel Xeon).", "r²SCAN+rVV10 single point of a slab in our DFT code, 3 runs (45 to 129 atoms): 17 to 80 s each on 16 vCPUs (AMD EPYC, Intel Xeon)."]}